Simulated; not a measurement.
{"material": "Cmc2₁ Sr₂Nb₂O₇(010) on I4/mmm SnF₄(001)", "family": "junctions of semiconductors and insulators", "design": {"substrate": "SnF4", "film": "Sr2Nb2O7", "fit": 1}, "method": "One abrupt interface between two stoichiometric slabs in vacuum, at 0 K, with the film strained to the substrate. Indices are on the axes of each space group's standard setting. Each crystal was relaxed beforehand in r²SCAN+rVV10 in VASP. The learned potential PET-MAD ranked its faces and endings, and with D3 chose the arrangement, and but for magnetic metals and some other magnets set the film's thinning and inner displacements and each slab's far face, which DFT holds as they are. r²SCAN+rVV10 in our DFT code (PAW, 480 eV, dipole correction) relaxed up to 6 Å on each side of the interface, and the same atoms of each slab alone, for up to three pairs of endings. The values are those of the pair with the highest work of separation less the cost of its two cuts, which is the potential's less what the bare slabs gain in DFT. Band edges are those of the unstrained bulk crystals in HSE06, plus any spin–orbit shift from r²SCAN in VASP, lined up by the atoms' potentials in each slab's middle, and followed to the interface along any field there.", "check_against_measurements": {"summary": "The valence offsets were compared with published measurements on 103 pairs, whatever face was measured, and the conduction offsets on 40, many of them derived from measured gaps. They were 0.91 and 0.93 eV off (root mean square). Half of the valence offsets were within 0.38 eV, but 19 missed by over 1 eV, and the worst by 3.9 eV. Sorted afterwards, those with a face that is said to be made neutral by a partly filled plane, or with a warning of a field, did no better than predicting no change, and those with a gap of over 6 eV were about 1.2 eV off. The work and the dipole are unchecked. About a fifth of the library was added after this comparison: most of its magnets, ordered alloys and semimetals, every crystal of over 24 atoms, and those with Pr, Nd or a noble gas.", "properties": {"valence offset": {"bar": "missed, with a mean error in a change of 0.92 eV, against a bar of 0.35 and 1.76 for predicting no change", "least_change_taken_as_resolved": "0.95 eV"}, "conduction offset": {"bar": "missed, with a mean error in a change of 0.70 eV, against a bar of 0.35 and 1.42 for predicting no change", "least_change_taken_as_resolved": "0.95 eV"}}}, "known_limit": "Our DFT code often warns that a k-mesh, which is shifted off Γ, lacks the crystal's symmetry. For 107 bulk crystals with that warning, the HSE06 gaps were within 0.1 eV of VASP's. Its effect on the slabs is untested.", "warnings": ["Nothing tests how far the two crystals would react in time, or whether this interface could be grown. Other faces, endings or oxygen contents can give very different values."], "caution": "Some of these results are doubtful; see the notes after them.", "substrate": {"formula": "SnF4", "space_group": "I4/mmm", "lattice_lengths_A": [4.065, 4.065, 7.606], "face": "(001)", "cells_in_the_ending": 1, "outer_planes_before_relaxing": "F, SnF₂ at 1.9 Å", "on_the_relaxed_bare_face": "each element's outermost atom lies at a depth of 0.0 Å for F and 1.9 Å for Sn", "hse06_gap_eV": 5.54, "r2scan_rvv10_gap_without_spin_orbit_coupling_eV": 4.07, "spin_orbit_coupling_included": true, "bare_ionisation_energy_eV": 12.5, "bare_electron_affinity_eV": 6.96}, "film": {"formula": "Sr2Nb2O7", "space_group": "Cmc2_1", "lattice_lengths_A": [3.961, 26.652, 5.713], "face": "(010)", "cells_in_the_ending": 1, "outer_planes_before_relaxing": "SrO, O at 0.4 Å, Nb at 1.4 Å, O at 1.7 Å", "on_the_relaxed_bare_face": "each element's outermost atom lies at a depth of 0.0 Å for O, 0.7 Å for Sr and 1.3 Å for Nb", "note": "The lattice lengths are the unstrained crystal's, and the bare levels the strained film's.", "hse06_gap_eV": 4.05, "r2scan_rvv10_gap_without_spin_orbit_coupling_eV": 3.18, "spin_orbit_coupling_included": true, "bare_ionisation_energy_eV": 7.7, "bare_electron_affinity_eV": 3.65}, "fit": "3 cells of Sr₂Nb₂O₇(010) on 4 of SnF₄(001), with [001] along [110], in 66.1 Å² and 232 atoms; the film is strained by +0.6% and −3.2% in the plane and +1.5% along its normal", "values": {"valence_offset_eV": 4.8, "conduction_offset_eV": 3.31, "work_of_separation_J_per_m2": 0.19, "shortest_distance_across_A": 2.63, "interface_dipole_eV": 0.0, "alignment": "staggered (type II), with the lower conduction edge in SnF₄ and the higher valence edge in Sr₂Nb₂O₇"}, "standard_errors": {"valence_offset_eV": 0.2, "conduction_offset_eV": 0.2, "interface_dipole_eV": 0.2}, "definitions": {"valence_offset_eV": "The film's valence edge less the substrate's.", "conduction_offset_eV": "The film's conduction edge less the substrate's.", "work_of_separation_J_per_m2": "The energy to part the interface into two relaxed slabs, with the film still strained.", "shortest_distance_across_A": "The shortest distance between an atom of the substrate and one of the film.", "interface_dipole_eV": "How far joining raises the film's levels against the substrate's, from where a common vacuum level puts them.", "standard_errors": "Rough allowances for tied endings, a field in a slab, charge in r²SCAN's bands or a semimetal's gap on the k-mesh. They aren't statistical, and leave out the method's own error."}, "search": ["the learned potential PET-MAD, with D3's dispersion, relaxed 32 placings, and has a work of separation of 0.52 J/m² for this one", "SnF₄ ends, before relaxing and in one cell of its face, in F, SnF₂ at 1.9 Å", "Sr₂Nb₂O₇ ends, before relaxing and in one cell of its face, in SrO, O at 0.4 Å, Nb at 1.4 Å, O at 1.7 Å"], "other_endings": [], "bonding": "shortest distance across 2.63 Å (O–F, the film's atom first); contacts within 1.17 times their covalent radii and 0.7 Å of both atoms' shortest: Sr–F 4.5 per nm² at 2.64–2.94 Å", "structure": {"cell_A": [[4.065, 4.065, 0.0], [-8.129, 8.129, 0.0], [0.0, 0.0, 60.48]], "symbols": "F Sn F F F F Sn F F F F Sn F F F F Sn F F F F Sn F F F F Sn F F F F Sn F F F F Sn F F F F Sn F F F F Sn F F F F Sn F F F F Sn F F F F Sn F F F F Sn F F F F Sn F F F F Sn F F F F Sn F F F F Sn F F F F Sn F F F F Sn F F F O Sr O Nb O O O Nb Sr O O O O Sr Nb O O O Nb O Sr O O Sr O Nb O O O Nb Sr O O O O Sr Nb O O O Nb O Sr O O Sr O Nb O O O Nb Sr O O O O Sr Nb O O O Nb O Sr O O Sr O Nb O O O Nb Sr O O O O Sr Nb O O O Nb O Sr O O Sr O Nb O O O Nb Sr O O O O Sr Nb O O O Nb O Sr O O Sr O Nb O O O Nb Sr O O O O Sr Nb O O O Nb O Sr O", "substrate_atoms": 100, "positions_from_the_learned_potential_A": [[-0.01, 8.13, 7.02], [-0.0, 8.13, 8.9], [-4.07, 6.09, 8.88], [-2.04, 4.06, 8.88], [-0.0, 8.13, 10.79], [-2.03, 6.1, 10.92], [-2.03, 6.1, 12.81], [-2.03, 4.06, 12.81], [-4.06, 6.1, 12.81], [-2.03, 6.1, 14.71], [-4.06, 4.06, 14.72], [-4.06, 4.06, 16.62], [-4.06, 6.1, 16.62], [-2.03, 4.06, 16.62], [-0.0, 8.13, 18.52], [-2.03, 6.1, 18.52], [-2.03, 6.1, 20.42], [-2.03, 4.06, 20.42], [-4.06, 6.1, 20.42], [-2.02, 6.09, 22.33], [-3.93, 4.09, 22.29], [-4.06, 4.07, 24.16], [-4.05, 6.09, 24.31], [-2.06, 4.04, 24.56], [-0.39, 8.11, 26.04], [-4.08, 8.13, 7.02], [-4.07, 8.13, 8.9], [-4.07, 10.16, 8.88], [-2.04, 8.13, 8.88], [-4.07, 8.13, 10.79], [-2.03, 10.16, 10.92], [-6.1, 6.1, 12.81], [-2.03, 8.13, 12.81], [-4.06, 10.16, 12.81], [-2.03, 10.16, 14.71], [-4.06, 8.13, 14.72], [-4.06, 8.13, 16.62], [-4.06, 10.16, 16.62], [-2.03, 8.13, 16.62], [-4.06, 8.13, 18.52], [-6.1, 6.1, 18.52], [-6.1, 6.1, 20.42], [-2.03, 8.13, 20.42], [-4.06, 10.16, 20.42], [-6.11, 6.12, 22.33], [-4.18, 8.11, 22.26], [-4.04, 8.13, 24.12], [-4.06, 10.14, 24.3], [-2.01, 8.14, 23.97], [-3.62, 8.1, 25.99], [4.05, 4.07, 7.02], [-4.07, 12.19, 8.9], [-0.0, 2.03, 8.88], [-6.1, 8.13, 8.88], [4.06, 4.07, 10.79], [2.03, 2.03, 10.92], [2.03, 2.03, 12.81], [-6.1, 8.13, 12.81], [0.0, 2.03, 12.81], [2.03, 2.03, 14.71], [0.0, 0.0, 14.72], [0.0, 0.0, 16.62], [0.0, 2.03, 16.62], [-6.1, 8.13, 16.62], [4.06, 4.06, 18.52], [2.03, 2.03, 18.52], [2.03, 2.03, 20.42], [-6.1, 8.13, 20.42], [0.0, 2.03, 20.42], [2.06, 2.06, 22.34], [0.07, 0.12, 22.55], [-8.1, 8.13, 24.42], [0.02, 2.04, 24.7], [-6.03, 8.12, 24.56], [-4.08, 11.93, 26.3], [-0.01, 4.07, 7.02], [-0.0, 4.06, 8.9], [-0.0, 6.09, 8.88], [2.03, 4.06, 8.88], [-0.0, 4.07, 10.79], [2.03, 6.1, 10.92], [-2.03, 2.03, 12.81], [2.03, 4.06, 12.81], [0.0, 6.1, 12.81], [2.03, 6.1, 14.71], [0.0, 4.06, 14.72], [0.0, 4.06, 16.62], [0.0, 6.1, 16.62], [2.03, 4.06, 16.62], [-0.0, 4.06, 18.52], [-2.03, 2.03, 18.52], [-2.03, 2.03, 20.42], [2.03, 4.06, 20.42], [0.0, 6.1, 20.42], [2.01, 6.07, 22.34], [-0.05, 3.94, 22.5], [0.0, 4.07, 24.38], [-0.01, 6.11, 24.25], [2.04, 4.07, 24.45], [0.06, 4.41, 26.25], [-1.14, 9.05, 53.46], [-5.58, 7.32, 52.77], [-3.16, 7.04, 53.07], [-2.05, 8.14, 52.17], [-3.21, 9.69, 51.73], [-4.66, 5.54, 50.75], [-2.64, 7.55, 50.21], [-3.87, 6.33, 49.3], [-3.2, 9.71, 49.07], [-5.09, 7.82, 48.98], [-4.87, 5.32, 47.93], [-2.83, 7.35, 47.48], [-3.06, 9.85, 46.42], [-5.24, 7.67, 46.35], [-1.86, 8.35, 46.1], [-4.68, 5.51, 45.19], [-2.66, 7.52, 44.69], [-5.18, 7.72, 43.67], [-4.02, 6.17, 43.33], [-5.08, 5.1, 42.32], [-3.49, 9.42, 42.1], [-5.89, 9.72, 41.88], [-2.5, 10.4, 40.01], [-4.16, 6.04, 39.79], [-4.41, 8.49, 39.57], [-3.34, 9.57, 38.56], [-1.79, 8.4, 38.22], [-6.05, 6.84, 37.2], [-4.0, 8.9, 36.7], [-5.25, 7.67, 35.79], [-4.56, 11.06, 35.54], [-3.74, 6.46, 35.47], [-6.22, 6.68, 34.41], [-4.19, 8.71, 33.96], [-4.35, 11.27, 32.96], [-3.87, 6.3, 32.8], [-3.21, 9.72, 32.56], [-6.01, 6.83, 31.67], [-4.24, 9.07, 31.19], [-6.83, 8.76, 30.09], [-5.37, 7.47, 29.72], [-2.28, 10.35, 28.76], [-2.17, 8.03, 28.06], [-4.54, 8.51, 28.48], [-3.85, 11.76, 53.46], [-0.16, 1.91, 52.77], [-5.87, 9.75, 53.07], [-4.76, 10.85, 52.17], [2.21, 4.27, 51.73], [-7.37, 8.25, 50.75], [-5.35, 10.26, 50.21], [-6.58, 9.04, 49.3], [2.22, 4.29, 49.07], [0.33, 2.4, 48.98], [-7.58, 8.03, 47.93], [-5.54, 10.06, 47.48], [2.36, 4.43, 46.42], [0.18, 2.25, 46.35], [-4.57, 11.06, 46.1], [-7.39, 8.22, 45.19], [-5.37, 10.23, 44.69], [0.24, 2.3, 43.67], [-6.73, 8.88, 43.33], [-7.79, 7.81, 42.32], [1.93, 4.0, 42.1], [-0.47, 4.3, 41.88], [2.92, 4.98, 40.01], [-6.87, 8.75, 39.79], [1.01, 3.07, 39.57], [2.08, 4.15, 38.56], [-4.5, 11.11, 38.22], [-0.63, 1.42, 37.2], [1.42, 3.48, 36.7], [0.17, 2.25, 35.79], [0.86, 5.64, 35.54], [-6.45, 9.17, 35.47], [-0.8, 1.26, 34.41], [1.23, 3.29, 33.96], [1.01, 5.76, 32.92], [-6.57, 9.05, 32.73], [2.24, 4.29, 32.58], [-0.66, 1.48, 31.66], [1.51, 3.36, 31.17], [-1.14, 3.66, 30.05], [-0.01, 2.06, 29.69], [2.87, 5.13, 28.75], [-4.74, 10.85, 29.14], [1.03, 2.88, 28.46], [1.57, 6.34, 53.46], [-2.87, 4.62, 52.77], [-0.45, 4.33, 53.07], [0.66, 5.43, 52.17], [-0.5, 6.98, 51.73], [-1.95, 2.83, 50.75], [0.07, 4.84, 50.21], [-1.16, 3.62, 49.3], [-0.49, 7.0, 49.07], [-2.38, 5.11, 48.98], [-2.16, 2.61, 47.93], [-0.12, 4.64, 47.48], [-0.35, 7.14, 46.42], [-2.53, 4.96, 46.35], [0.85, 5.64, 46.1], [-1.97, 2.8, 45.19], [0.05, 4.81, 44.69], [-2.47, 5.01, 43.67], [-1.31, 3.46, 43.33], [-2.37, 2.39, 42.32], [-0.78, 6.71, 42.1], [-3.18, 7.01, 41.88], [0.21, 7.69, 40.01], [-1.45, 3.33, 39.79], [-1.7, 5.78, 39.57], [-0.63, 6.86, 38.56], [0.92, 5.69, 38.22], [-3.34, 4.13, 37.2], [-1.29, 6.19, 36.7], [-2.54, 4.96, 35.79], [-1.85, 8.35, 35.54], [-1.03, 3.75, 35.47], [-3.51, 3.97, 34.41], [-1.48, 6.0, 33.96], [-1.76, 8.43, 32.85], [-1.17, 3.64, 32.76], [-0.49, 6.97, 32.53], [-3.33, 4.14, 31.67], [-1.25, 6.05, 31.17], [-3.78, 6.41, 30.19], [-2.74, 4.81, 29.71], [0.16, 7.75, 28.9], [0.44, 5.26, 28.75], [-1.92, 5.64, 28.29]], "relaxed_positions_A": [[-0.01, 8.13, 7.02], [-0.0, 8.13, 8.9], [-4.07, 6.09, 8.88], [-2.04, 4.06, 8.88], [-0.0, 8.13, 10.79], [-2.03, 6.1, 10.92], [-2.03, 6.1, 12.81], [-2.03, 4.06, 12.81], [-4.06, 6.1, 12.81], [-2.03, 6.1, 14.71], [-4.06, 4.06, 14.72], [-4.06, 4.06, 16.62], [-4.06, 6.1, 16.62], [-2.03, 4.06, 16.62], [0.0, 8.13, 18.52], [-2.03, 6.1, 18.52], [-2.03, 6.1, 20.42], [-2.03, 4.06, 20.42], [-4.06, 6.1, 20.42], [-2.01, 6.08, 22.31], [-3.92, 4.08, 22.32], [-4.06, 4.06, 24.21], [-4.06, 6.09, 24.26], [-2.04, 4.04, 24.48], [-0.35, 8.11, 26.06], [-4.08, 8.13, 7.02], [-4.07, 8.13, 8.9], [-4.07, 10.16, 8.88], [-2.04, 8.13, 8.88], [-4.07, 8.13, 10.79], [-2.03, 10.16, 10.92], [-6.1, 6.1, 12.81], [-2.03, 8.13, 12.81], [-4.06, 10.16, 12.81], [-2.03, 10.16, 14.71], [-4.06, 8.13, 14.72], [-4.06, 8.13, 16.62], [-4.06, 10.16, 16.62], [-2.03, 8.13, 16.62], [-4.06, 8.13, 18.52], [-6.1, 6.1, 18.52], [-6.1, 6.1, 20.42], [-2.03, 8.13, 20.42], [-4.06, 10.16, 20.42], [-6.11, 6.12, 22.31], [-4.17, 8.12, 22.3], [-4.02, 8.12, 24.18], [-4.05, 10.14, 24.3], [-2.0, 8.14, 23.96], [-3.6, 8.04, 26.02], [4.05, 4.07, 7.02], [-4.07, 12.19, 8.9], [-0.0, 2.03, 8.88], [-6.1, 8.13, 8.88], [4.06, 4.07, 10.79], [2.03, 2.03, 10.92], [2.03, 2.03, 12.81], [-6.1, 8.13, 12.81], [0.0, 2.03, 12.81], [2.03, 2.03, 14.71], [0.0, 0.0, 14.72], [0.0, 0.0, 16.62], [0.0, 2.03, 16.62], [-6.1, 8.13, 16.62], [4.06, 4.06, 18.52], [2.03, 2.03, 18.52], [2.03, 2.03, 20.42], [-6.1, 8.13, 20.42], [0.0, 2.03, 20.42], [2.06, 2.06, 22.32], [0.07, 0.09, 22.55], [-8.09, 8.12, 24.43], [0.02, 2.03, 24.61], [-6.03, 8.13, 24.5], [-4.04, 11.97, 26.29], [-0.01, 4.07, 7.02], [-0.0, 4.06, 8.9], [-0.0, 6.09, 8.88], [2.03, 4.06, 8.88], [-0.0, 4.07, 10.79], [2.03, 6.1, 10.92], [-2.03, 2.03, 12.81], [2.03, 4.06, 12.81], [0.0, 6.1, 12.81], [2.03, 6.1, 14.71], [0.0, 4.06, 14.72], [0.0, 4.06, 16.62], [0.0, 6.1, 16.62], [2.03, 4.06, 16.62], [0.0, 4.06, 18.52], [-2.03, 2.03, 18.52], [-2.03, 2.03, 20.42], [2.03, 4.06, 20.42], [0.0, 6.1, 20.42], [2.03, 6.06, 22.31], [-0.03, 3.95, 22.51], [0.02, 4.07, 24.39], [0.02, 6.1, 24.23], [2.06, 4.06, 24.41], [0.05, 4.36, 26.25], [-1.17, 9.06, 53.36], [-5.61, 7.33, 52.67], [-3.18, 7.04, 52.98], [-2.08, 8.14, 52.07], [-3.24, 9.69, 51.64], [-4.68, 5.54, 50.66], [-2.67, 7.55, 50.11], [-3.89, 6.33, 49.2], [-3.23, 9.71, 48.98], [-5.11, 7.82, 48.89], [-4.9, 5.32, 47.83], [-2.86, 7.35, 47.39], [-3.09, 9.85, 46.32], [-5.26, 7.67, 46.26], [-1.89, 8.35, 46.01], [-4.7, 5.51, 45.09], [-2.69, 7.52, 44.59], [-5.21, 7.72, 43.57], [-4.04, 6.18, 43.23], [-5.11, 5.1, 42.22], [-3.51, 9.42, 42.0], [-5.91, 9.72, 41.79], [-2.53, 10.4, 39.91], [-4.19, 6.04, 39.69], [-4.44, 8.5, 39.47], [-3.37, 9.57, 38.47], [-1.82, 8.4, 38.12], [-6.08, 6.84, 37.11], [-4.03, 8.9, 36.61], [-5.28, 7.67, 35.69], [-4.59, 11.06, 35.44], [-3.76, 6.46, 35.37], [-6.25, 6.68, 34.31], [-4.21, 8.71, 33.86], [-4.38, 11.27, 32.85], [-3.9, 6.31, 32.74], [-3.24, 9.72, 32.49], [-6.02, 6.81, 31.57], [-4.25, 9.06, 31.11], [-6.87, 8.76, 30.04], [-5.41, 7.48, 29.65], [-2.32, 10.36, 28.68], [-2.26, 7.97, 28.3], [-4.64, 8.55, 28.39], [-3.88, 11.77, 53.36], [-0.19, 1.91, 52.67], [-5.89, 9.75, 52.98], [-4.79, 10.85, 52.07], [2.18, 4.27, 51.64], [-7.39, 8.25, 50.66], [-5.38, 10.26, 50.11], [-6.6, 9.04, 49.2], [2.19, 4.29, 48.98], [0.31, 2.4, 48.89], [-7.61, 8.03, 47.83], [-5.57, 10.06, 47.39], [2.33, 4.43, 46.32], [0.15, 2.25, 46.26], [-4.6, 11.06, 46.01], [-7.41, 8.22, 45.09], [-5.4, 10.23, 44.59], [0.21, 2.3, 43.57], [-6.75, 8.89, 43.23], [-7.82, 7.81, 42.22], [1.91, 4.0, 42.0], [-0.49, 4.31, 41.79], [2.89, 4.99, 39.91], [-6.9, 8.75, 39.69], [0.98, 3.08, 39.47], [2.05, 4.15, 38.47], [-4.53, 11.11, 38.12], [-0.66, 1.42, 37.11], [1.39, 3.48, 36.61], [0.14, 2.25, 35.69], [0.83, 5.64, 35.44], [-6.47, 9.17, 35.37], [-0.83, 1.26, 34.31], [1.21, 3.29, 33.86], [0.99, 5.78, 32.82], [-6.6, 9.03, 32.68], [2.22, 4.29, 32.51], [-0.68, 1.48, 31.57], [1.47, 3.39, 31.08], [-1.19, 3.62, 30.02], [-0.04, 2.06, 29.62], [2.87, 5.13, 28.65], [-4.77, 10.87, 29.15], [1.01, 2.91, 28.4], [1.54, 6.35, 53.36], [-2.9, 4.62, 52.67], [-0.47, 4.33, 52.98], [0.63, 5.43, 52.07], [-0.53, 6.98, 51.64], [-1.97, 2.83, 50.66], [0.04, 4.84, 50.11], [-1.18, 3.62, 49.2], [-0.52, 7.0, 48.98], [-2.4, 5.11, 48.89], [-2.19, 2.61, 47.83], [-0.15, 4.64, 47.39], [-0.38, 7.14, 46.32], [-2.56, 4.96, 46.26], [0.82, 5.64, 46.01], [-1.99, 2.8, 45.09], [0.02, 4.81, 44.59], [-2.5, 5.01, 43.57], [-1.33, 3.47, 43.23], [-2.4, 2.39, 42.22], [-0.8, 6.71, 42.0], [-3.2, 7.02, 41.79], [0.18, 7.69, 39.91], [-1.48, 3.33, 39.69], [-1.73, 5.79, 39.47], [-0.66, 6.86, 38.47], [0.89, 5.69, 38.12], [-3.37, 4.13, 37.11], [-1.32, 6.19, 36.61], [-2.57, 4.96, 35.69], [-1.88, 8.35, 35.44], [-1.05, 3.75, 35.37], [-3.54, 3.97, 34.31], [-1.5, 6.0, 33.86], [-1.79, 8.43, 32.76], [-1.2, 3.63, 32.71], [-0.51, 6.98, 32.47], [-3.37, 4.18, 31.58], [-1.23, 6.07, 31.06], [-3.75, 6.47, 30.04], [-2.74, 4.81, 29.64], [0.15, 7.77, 28.82], [0.47, 5.3, 28.94], [-1.86, 5.59, 28.22]], "largest_force_eV_per_A": 0.037}, "notes_on_the_results": {"warnings": ["In r²SCAN's narrower gaps the two crystals' bands overlap, so charge that passes between them may make the offsets too small."]}, "run_times": ["structure search with the learned potential PET-MAD and D3 (232 atoms): 906 s on 16 vCPUs (AMD EPYC).", "r²SCAN+rVV10 potentials and edges of a bulk crystal in our DFT code, 2 runs (5 to 22 atoms): 5 to 8 s each on 16 vCPUs (AMD EPYC).", "HSE06 band edges of a bulk crystal in our DFT code (5 atoms): 6 s on 16 vCPUs (AMD EPYC).", "HSE06 band edges of a bulk crystal in our DFT code (22 atoms): 18 s on 60 vCPUs (AMD EPYC).", "r²SCAN+rVV10 relaxation of a slab in our DFT code, 3 runs (100 to 232 atoms): 135 to 1,408 s each on 16 vCPUs (Intel Xeon).", "r²SCAN+rVV10 single point of a slab in our DFT code, 3 runs (100 to 232 atoms): 46 to 554 s each on 16 vCPUs (Intel Xeon)."]}